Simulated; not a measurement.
{"material": "P4mm BaTiO₃(100) on P6₃/mmc WSe₂(0001)", "family": "junctions of semiconductors and insulators", "design": {"substrate": "WSe2", "film": "BaTiO3", "fit": 1}, "method": "One abrupt interface between two stoichiometric slabs in vacuum, at 0 K, with the film strained to the substrate. The bulk runs that line the slabs up are on that build too, but HSE06's edges are from an earlier one, and keep the places that they have there against the middle of r²SCAN+rVV10's gap. Indices are on the axes of each space group's standard setting. Each crystal was relaxed beforehand in r²SCAN+rVV10 in VASP. The learned potential PET-MAD ranked its faces and endings, and with D3 chose the arrangement, and but for magnetic metals and some other magnets set the film's thinning and inner displacements and each slab's far face, which DFT at first holds as they are. On earlier builds of our DFT code (PAW, 480 eV, dipole correction), r²SCAN+rVV10 first relaxed up to 6 Å on each side of the interface, and the same atoms of each slab alone, for up to three pairs of endings. The reported pair is the one that then had the highest work of separation less the cost of its two cuts, which is the potential's less what the bare slabs gain in DFT. Our DFT code's own optimiser moved every atom of the film, in the joined cell and alone, and the substrate's outer layers in the joined cell. The bare substrate stayed as it was. Band edges are those of the unstrained bulk crystals in HSE06, plus any spin–orbit shift, lined up by the atoms' potentials in each slab's middle, and followed to the interface along any field there. The spin–orbit shifts of WSe₂ and BaTiO₃ are from r²SCAN in VASP.", "check_against_measurements": {"summary": "The valence offsets were compared with published measurements on 103 pairs, whatever face was measured, and the conduction offsets on 40, many of them derived from measured gaps. They were 0.91 and 0.93 eV off (root mean square). Half of the valence offsets were within 0.38 eV, but 19 missed by over 1 eV, and the worst by 3.9 eV. Sorted afterwards, those with a face that is said to be made neutral by a partly filled plane, or with a warning of a field, did no better than predicting no change, and those with a gap of over 6 eV were about 1.2 eV off. The work and the dipole are unchecked. About a fifth of the library was added after this comparison: most of its magnets, ordered alloys and semimetals, every crystal of over 24 atoms, and those with Pr, Nd or a noble gas.", "properties": {"valence offset": {"bar": "missed, with a mean error in a change of 0.92 eV, against a bar of 0.35 and 1.76 for predicting no change", "least_change_taken_as_resolved": "0.95 eV"}, "conduction offset": {"bar": "missed, with a mean error in a change of 0.70 eV, against a bar of 0.35 and 1.42 for predicting no change", "least_change_taken_as_resolved": "0.95 eV"}}}, "warnings": ["Nothing tests how far the two crystals would react in time, or whether this interface could be grown. Other faces, endings or oxygen contents can give very different values."], "caution": "Some of these results are doubtful; see the notes after them.", "substrate": {"formula": "WSe2", "space_group": "P6_3/mmc", "lattice_lengths_A": [3.299, 3.299, 13.083], "face": "(0001)", "cells_in_the_ending": 1, "outer_planes_before_relaxing": "Se, W at 1.7 Å", "on_the_relaxed_bare_face": "each element's outermost atom lies at a depth of 0.0 Å for Se and 1.7 Å for W", "hse06_gap_eV": 1.4, "r2scan_rvv10_gap_without_spin_orbit_coupling_eV": 1.12, "spin_orbit_coupling_included": true, "bare_ionisation_energy_eV": 5.11, "bare_electron_affinity_eV": 3.72}, "film": {"formula": "BaTiO3", "space_group": "P4mm", "lattice_lengths_A": [3.976, 3.976, 4.038], "face": "(100)", "cells_in_the_ending": 1, "outer_planes_before_relaxing": "TiO₂, BaO at 2.0 Å", "on_the_relaxed_bare_face": "each element's outermost atom lies at a depth of 0.0 Å for O, 0.1 Å for Ti and 1.9 Å for Ba", "note": "The lattice lengths are the unstrained crystal's, and the bare levels the strained film's.", "hse06_gap_eV": 3.28, "r2scan_rvv10_gap_without_spin_orbit_coupling_eV": 2.21, "spin_orbit_coupling_included": true, "bare_ionisation_energy_eV": 7.39, "bare_electron_affinity_eV": 4.1}, "fit": "3 cells of BaTiO₃(100) on 5 of WSe₂(0001), with [011] along [1-100], in 47.1 Å² and 135 atoms; the film is strained by +1.0% and −3.1% in the plane, and started at +1.6% along its normal", "values": {"valence_offset_eV": -1.9, "conduction_offset_eV": -0.01, "work_of_separation_J_per_m2": 0.52, "shortest_distance_across_A": 2.94, "interface_dipole_eV": 0.37, "alignment": "between types I and II, as the two conduction edges are nearly level"}, "standard_errors": {}, "definitions": {"valence_offset_eV": "The film's valence edge less the substrate's.", "conduction_offset_eV": "The film's conduction edge less the substrate's.", "work_of_separation_J_per_m2": "The energy to part the interface into two relaxed slabs, with the film still strained.", "shortest_distance_across_A": "The shortest distance between an atom of the substrate and one of the film.", "interface_dipole_eV": "How far joining raises the film's levels against the substrate's, from where a common vacuum level puts them."}, "search": ["the learned potential PET-MAD, with D3's dispersion, relaxed 32 placings of 2 pairs of endings, and has a work of separation of 0.57 J/m² for this one", "WSe₂ ends, before relaxing and in one cell of its face, in Se, W at 1.7 Å", "BaTiO₃ ends, before relaxing and in one cell of its face, in TiO₂, BaO at 2.0 Å"], "other_endings": ["ranked 0.16 J/m² behind, while the films were nearly rigid, was the pair with BaTiO₃ ending in BaO, TiO₂ at 2.0 Å", "only the first pair of endings had its film freed, so the others' values aren't given"], "bonding": "shortest distance across 2.94 Å (Ti–Se, the film's atom first); contacts within 1.17 times their covalent radii and 0.7 Å of both atoms' shortest: Ti–Se 6.4 per nm² at 2.94–3.18 Å", "structure": {"cell_A": [[0.0, 5.715, 0.0], [-8.248, -2.857, 0.0], [0.0, 0.0, 57.6]], "symbols": "Se W Se Se W Se Se W Se Se W Se Se W Se Se W Se Se W Se Se W Se Se W Se Se W Se Se W Se Se W Se Se W Se Se W Se Se W Se Se W Se Se W Se Se W Se Se W Se Se W Se Ba O Ti O O Ba O Ti O O Ba O Ti O O Ba O Ti O O Ba O Ti O O Ba O Ti O O Ba O Ti O O Ba O Ti O O Ba O Ti O O Ba O Ti O O Ba O Ti O O Ba O Ti O O Ba O Ti O O Ba O Ti O O Ba O Ti O O", "substrate_atoms": 60, "positions_from_the_learned_potential_A": [[-4.94, 0.95, 6.82], [-6.59, 1.9, 8.48], [-4.95, 0.95, 10.14], [-6.6, 1.9, 13.46], [-4.95, 0.95, 15.13], [-6.6, 1.9, 16.79], [-4.95, 0.95, 20.0], [-6.6, 1.9, 21.67], [-4.95, 0.95, 23.33], [-6.59, -0.0, 26.54], [-4.93, -0.96, 28.18], [-6.57, 0.0, 29.85], [-1.64, 0.95, 6.82], [-3.3, 1.9, 8.48], [-1.65, 0.95, 10.14], [-3.3, 1.9, 13.46], [-1.65, 0.95, 15.13], [-3.3, 1.9, 16.79], [-1.65, 0.95, 20.0], [-3.3, 1.9, 21.67], [-1.65, 0.95, 23.33], [-3.28, -0.0, 26.53], [-1.65, 4.76, 28.2], [-3.29, 0.01, 29.85], [-3.29, 3.8, 6.82], [-4.95, -0.96, 8.48], [-3.3, 3.8, 10.14], [-4.95, -0.95, 13.46], [-3.3, 3.81, 15.13], [-4.95, -0.95, 16.79], [-3.3, 3.81, 20.0], [-4.95, -0.95, 21.67], [-3.3, 3.81, 23.33], [-4.94, 2.86, 26.53], [-3.3, 1.9, 28.18], [-4.94, 2.86, 29.85], [-6.59, -1.91, 6.82], [-8.24, -0.96, 8.48], [-6.59, -1.91, 10.14], [-8.25, -0.95, 13.46], [-6.6, -1.9, 15.13], [-8.25, -0.95, 16.79], [-6.6, -1.9, 20.0], [-8.25, -0.95, 21.67], [-6.6, -1.9, 23.33], [-8.24, -2.85, 26.55], [-6.58, 1.91, 28.2], [-8.24, 2.85, 29.86], [-8.24, 0.95, 6.82], [-1.65, 4.76, 8.48], [-8.24, 0.95, 10.14], [-1.65, 4.76, 13.46], [-0.0, 3.81, 15.13], [-1.65, 4.76, 16.79], [-0.0, 3.81, 20.0], [-1.65, 4.76, 21.67], [-0.0, 3.81, 23.33], [-1.64, 2.86, 26.55], [-8.24, -0.95, 28.21], [-1.67, 2.86, 29.85], [-2.66, 0.08, 50.75], [-2.66, 2.91, 50.78], [-2.67, 2.96, 48.89], [-1.28, 1.48, 48.86], [-1.29, 4.34, 48.86], [-2.66, 0.09, 46.8], [-2.66, 2.91, 46.79], [-2.64, 3.01, 44.87], [-1.3, 1.44, 44.78], [-1.31, 4.29, 44.78], [-2.66, 0.1, 42.8], [-2.66, 2.9, 42.74], [-2.64, 3.01, 40.83], [-1.3, 1.44, 40.74], [-1.31, 4.29, 40.74], [-2.66, 0.1, 38.76], [-2.66, 2.9, 38.7], [-2.67, 3.02, 36.79], [-1.28, 1.43, 36.73], [-1.3, 4.29, 36.72], [-2.66, 0.08, 34.68], [-2.67, 2.87, 34.71], [-2.65, 3.02, 32.84], [-1.28, 1.37, 32.71], [-1.3, 4.24, 32.73], [-8.16, 0.08, 50.75], [-8.16, -2.8, 50.78], [-8.16, -2.76, 48.89], [-6.78, 1.48, 48.86], [-6.79, -1.38, 48.86], [-8.15, 0.09, 46.8], [-8.16, -2.81, 46.79], [-8.14, -2.7, 44.87], [-6.8, 1.44, 44.78], [-6.81, -1.42, 44.78], [-8.16, 0.1, 42.8], [-8.16, -2.82, 42.74], [-8.14, -2.7, 40.83], [-6.8, 1.44, 40.74], [-6.81, -1.42, 40.74], [-8.16, 0.1, 38.76], [-8.16, -2.82, 38.7], [-8.17, -2.69, 36.78], [-6.77, 1.43, 36.72], [-6.79, -1.43, 36.73], [-8.16, 0.09, 34.69], [-8.16, 2.89, 34.72], [-8.16, -2.7, 32.84], [-6.78, 1.39, 32.73], [-6.8, -1.48, 32.71], [-5.41, 2.94, 50.75], [-5.41, 0.06, 50.78], [-5.41, 0.1, 48.89], [-4.03, -1.38, 48.86], [-4.04, 1.48, 48.86], [-5.41, 2.94, 46.8], [-5.41, 0.05, 46.79], [-5.39, 0.15, 44.87], [-4.05, 4.3, 44.78], [-4.06, 1.43, 44.78], [-5.41, 2.95, 42.8], [-5.41, 0.04, 42.74], [-5.39, 0.15, 40.83], [-4.05, 4.3, 40.74], [-4.06, 1.43, 40.74], [-5.41, 2.95, 38.76], [-5.41, 0.04, 38.7], [-5.42, 0.16, 36.79], [-4.03, 4.29, 36.73], [-4.05, 1.43, 36.73], [-5.41, 2.94, 34.68], [-5.41, 0.02, 34.7], [-5.43, 0.16, 32.84], [-4.01, 4.22, 32.68], [-4.06, 1.37, 32.69]], "relaxed_positions_A": [[-4.94, 0.95, 6.82], [-6.59, 1.9, 8.48], [-4.95, 0.95, 10.14], [-6.6, 1.9, 13.46], [-4.95, 0.95, 15.13], [-6.6, 1.9, 16.79], [-4.95, 0.95, 20.0], [-6.6, 1.9, 21.67], [-4.95, 0.95, 23.33], [-6.61, 0.02, 26.69], [-4.95, -0.94, 28.34], [-6.58, 0.03, 30.01], [-1.64, 0.95, 6.82], [-3.3, 1.9, 8.48], [-1.65, 0.95, 10.14], [-3.3, 1.9, 13.46], [-1.65, 0.95, 15.13], [-3.3, 1.9, 16.79], [-1.65, 0.95, 20.0], [-3.3, 1.9, 21.67], [-1.65, 0.95, 23.33], [-3.3, 0.02, 26.67], [-1.67, 4.79, 28.35], [-3.31, 0.03, 30.01], [-3.29, 3.8, 6.82], [-4.95, -0.96, 8.48], [-3.3, 3.8, 10.14], [-4.95, -0.95, 13.46], [-3.3, 3.81, 15.13], [-4.95, -0.95, 16.79], [-3.3, 3.81, 20.0], [-4.95, -0.95, 21.67], [-3.3, 3.81, 23.33], [-4.96, 2.88, 26.67], [-3.32, 1.92, 28.34], [-4.96, 2.88, 30.01], [-6.59, -1.91, 6.82], [-8.24, -0.96, 8.48], [-6.59, -1.91, 10.14], [-8.25, -0.95, 13.46], [-6.6, -1.9, 15.13], [-8.25, -0.95, 16.79], [-6.6, -1.9, 20.0], [-8.25, -0.95, 21.67], [-6.6, -1.9, 23.33], [-8.26, -2.83, 26.7], [-6.6, 1.93, 28.35], [-8.25, 2.87, 30.02], [-8.24, 0.95, 6.82], [-1.65, 4.76, 8.48], [-8.24, 0.95, 10.14], [-1.65, 4.76, 13.46], [0.0, 3.81, 15.13], [-1.65, 4.76, 16.79], [0.0, 3.81, 20.0], [-1.65, 4.76, 21.67], [0.0, 3.81, 23.33], [-1.65, 2.88, 26.69], [-8.26, -0.93, 28.37], [-1.69, 2.88, 30.01], [-2.64, 0.16, 50.79], [-2.65, 2.97, 50.82], [-2.65, 3.05, 48.92], [-1.27, 1.54, 48.9], [-1.28, 4.4, 48.9], [-2.65, 0.16, 46.85], [-2.65, 2.97, 46.86], [-2.65, 3.08, 44.88], [-1.27, 1.52, 44.87], [-1.29, 4.38, 44.87], [-2.65, 0.17, 42.86], [-2.65, 2.97, 42.86], [-2.65, 3.09, 40.87], [-1.27, 1.52, 40.86], [-1.29, 4.37, 40.86], [-2.65, 0.17, 38.85], [-2.65, 2.96, 38.85], [-2.65, 3.1, 36.88], [-1.27, 1.51, 36.86], [-1.29, 4.36, 36.86], [-2.66, 0.16, 34.78], [-2.65, 2.96, 34.84], [-2.64, 3.11, 32.96], [-1.26, 1.46, 32.86], [-1.3, 4.34, 32.87], [-8.15, 0.16, 50.79], [-8.15, -2.75, 50.82], [-8.15, -2.67, 48.91], [-6.77, 1.54, 48.9], [-6.78, -1.32, 48.9], [-8.15, 0.16, 46.85], [-8.15, -2.74, 46.87], [-8.15, -2.63, 44.85], [-6.76, 1.52, 44.86], [-6.78, -1.34, 44.87], [-8.15, 0.17, 42.86], [-8.15, -2.75, 42.87], [-8.15, -2.62, 40.84], [-6.76, 1.52, 40.86], [-6.79, -1.34, 40.86], [-8.15, 0.17, 38.85], [-8.15, -2.75, 38.87], [-8.15, -2.61, 36.85], [-6.76, 1.51, 36.86], [-6.79, -1.35, 36.86], [-8.15, 0.16, 34.79], [-8.15, 2.96, 34.87], [-8.15, -2.6, 32.94], [-6.76, 1.48, 32.87], [-6.8, -1.4, 32.86], [-5.4, 3.02, 50.79], [-5.4, 0.11, 50.82], [-5.4, 0.19, 48.92], [-4.02, -1.32, 48.9], [-4.03, 1.54, 48.9], [-5.4, 3.02, 46.85], [-5.4, 0.12, 46.86], [-5.4, 0.23, 44.88], [-4.02, 4.38, 44.86], [-4.04, 1.52, 44.86], [-5.4, 3.02, 42.86], [-5.4, 0.11, 42.85], [-5.4, 0.23, 40.88], [-4.02, 4.37, 40.86], [-4.04, 1.51, 40.86], [-5.4, 3.02, 38.85], [-5.4, 0.11, 38.85], [-5.4, 0.24, 36.89], [-4.02, 4.36, 36.86], [-4.04, 1.51, 36.86], [-5.4, 3.02, 34.78], [-5.4, 0.1, 34.84], [-5.41, 0.25, 32.96], [-4.01, 4.3, 32.84], [-4.05, 1.45, 32.84]], "largest_force_eV_per_A": 0.035}, "notes_on_the_results": {"warnings": ["The joined cell has rearranged, moving an atom of Se in WSe₂ by 1.9 Å, and another search could end elsewhere.", "Alone, the slab of WSe₂ has rearranged, moving an atom of W by 1.9 Å, much as in the joined cell. Its bare levels are that slab's, and the work is measured against it.", "The film is thin, and has vacuum above it, so one under an electrode could keep more polarisation. Where the cell is wide enough, it may have lost its field by splitting into columns that are polarised in opposite directions, in a pattern that depends on the cell and can differ between the joined cell and the film alone. The comparison with measurements had nearly rigid films, and doesn't test a freed one.", "The pairs of endings were ranked with nearly rigid films, and another could come first if its film were freed too. The standard errors don't allow for that, or for a tie."]}, "run_times": ["structure search with the learned potential PET-MAD and D3 (135 atoms): 239 s on 16 vCPUs (AMD EPYC).", "r²SCAN+rVV10 potentials and edges of a bulk crystal in our DFT code, 2 runs (5 to 6 atoms): 6 to 7 s each on 16 vCPUs (AMD EPYC, Intel Xeon).", "HSE06 band edges of a bulk crystal in our DFT code, 2 runs (5 to 6 atoms): 14 to 15 s each on 16 vCPUs (AMD EPYC, Intel Xeon).", "r²SCAN+rVV10 relaxation of a slab in our DFT code, 2 runs (75 to 135 atoms): 220 to 2,242 s each on 16 vCPUs (AMD EPYC).", "r²SCAN+rVV10 single point of a slab in our DFT code, 2 runs (75 to 135 atoms): 365 to 2,624 s each on 16 vCPUs (AMD EPYC, Intel Xeon).", "r²SCAN+rVV10 relaxation of a slab in our DFT code, 3 runs (60 to 135 atoms): 60 to 1,602 s each on 16 vCPUs (AMD EPYC, Intel Xeon).", "r²SCAN+rVV10 single point of a slab in our DFT code, 3 runs (60 to 135 atoms): 50 to 1,196 s each on 16 vCPUs (AMD EPYC, Intel Xeon).", "r²SCAN+rVV10 single point of a slab in our DFT code, 2 runs (135 atoms): 282 to 689 s each on 16 vCPUs (AMD EPYC, Intel Xeon).", "r²SCAN+rVV10 single point of a slab in our DFT code, 3 runs (60 to 75 atoms): 59 to 245 s each on 8 vCPUs (AMD EPYC, Intel Xeon).", "potentials and band edges of a bulk crystal in our DFT code, in r²SCAN+rVV10, 2 runs (5 to 6 atoms): 8 to 9 s each on 16 vCPUs (AMD EPYC, Intel Xeon).", "r²SCAN+rVV10 relaxation of a slab in our DFT code, by its own optimiser, 2 runs (75 to 135 atoms): 352 to 934 s each on 32 vCPUs (Intel Xeon).", "HSE06 band edges of WSe₂, at listed points and over the zone, in our DFT code (6 atoms): 14 s on 16 vCPUs (AMD EPYC).", "HSE06 band edges of BaTiO₃, at listed points and over the zone, in our DFT code (5 atoms): 11 s on 16 vCPUs (AMD EPYC)."]}